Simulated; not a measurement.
{"film": "amorphous In–Ga oxide (In:Ga = 2:1)", "defect": "an oxygen vacancy", "series": "Oxygen vacancies in amorphous In–Ga oxide (In:Ga = 2:1), from site to site", "method": "Plane-wave PAW DFT in our DFT code, at the one k-point (¼, ¼, ¼) and at the film's own fixed lattice. r²SCAN found the structures, with the middle of a smooth cutoff at 330 eV in the searches and then at 540 eV. HSE06, DD-PBE0 and HISS are single points at those structures, at 510 eV. DD-PBE0 has 1/ε∞ = 0.259 of exact exchange, by the film's calculated ε∞, and HISS is a double range-separated hybrid. An even number of electrons was relaxed without spin, and then tested for a lower magnetic state in r²SCAN, but in the hybrids only at saddles with a narrow gap. \"HSE06, relaxed\" is no single point, but has each structure converged again in HSE06. At each charge DFT relaxed starting structures about the site, and for a full shell that stayed there a learned potential proposed more. The lowest form at the site was taken, which needn't be the lowest in the cell. Where hops were searched, it then settled, step by step, into any lower minimum that it reaches with its electrons kept, either over less than 0.2 eV or, if that minimum is no hop away, by a way no higher than its lowest hop. Values are for the settled form unless they say otherwise. A vacancy lies at that O site of the perfect film which is left over when all O are matched to those by the least movement, so it can move while trapped electrons stay on some of the same metals. An ionised one often settles at another site, and its main level then includes that move. Annealing, which wasn't done, would let an ionised one find lower sites and the glass close up further about it, and so raise its levels. A hop moves an O or H by over 1.5 Å to another site, or changes what an H is bonded to. It keeps any trapped electrons at every minimum and saddle on its way, and in r²SCAN has a barrier back of at least 0.15 eV. Its barrier is r²SCAN's highest saddle over the start, with no zero-point energy or correction for images. Where it has several, those within 0.1 eV of that one were tested too, and some lower ones, as where its prefactor is large. Its rate adds the waiting time over any of them that lengthens the wait by a quarter or more in some method. An untested one may still be the slowest. A rate is along that one way, and counts no time in any minimum but the start. A hop's end may fall further. A single hop may be undone, so these aren't the activation energies of diffusion. Climbing-image nudged elastic bands (NEBs) ran towards the likeliest neighbouring minima. A saddle was sought at each hump, and any that converged was relaxed down both sides, until saddles, or NEBs with no hump, joined the two ends, or a few rounds had run. The lowest hops found are given, with each sort of end in turn. Rates are from harmonic transition-state theory with quantum modes and no thermal expansion, times Skodje and Truhlar's tunnelling factor for a parabolic barrier. A prefactor is one saddle's rate divided by exp(−barrier/kT), so it includes the zero-point energy, which the barrier leaves out. Every method's rate has r²SCAN's prefactor, in which any other mode within 15 cm⁻¹ of zero counts as 15. The modes are the whole cell's, at the lower cutoff. Structures and charges are r²SCAN's. In, Ga and Zn count as bonded to O within 2.65, 2.35 and 2.5 Å, and to H within 2.45, 2.2 and 2.25. A bond to O is broken or made if it passes that by 0.15 Å on both sides. Coordinates are in Å from the O, the vacant site, the H or the middle of two H.", "film's_making": "The film is modelled by 8 cubic, periodic and stoichiometric cells of 180 atoms, with no surface and no hydrogen of their own. A learned potential cooled each from a melt, at 10 K/ps from 1,900 to 700 K, at no pressure. r²SCAN relaxed the cells to zero pressure, though a cube keeps a shear stress of about 1 GPa, and aged them: it put a vacancy (neutral, and +2) or a proton at each O, or a hydride beside each metal atom, relaxed, undid that and relaxed again, and kept any form that was over 0.04 eV lower with no O–O or metal–metal bond. A wider search can still find lower ones. A sputtered or ALD film isn't made so, and its structure may differ.", "known_errors": "At 34 sites r²SCAN's search was repeated with twice the effort and another seed. Of their 50 lowest barriers, 37 stayed within 0.05 eV. The rest moved by a median of 24%, and three several-fold, mostly as the defect began in another form. At the full cutoff and with opposite finite differences, 12 hops' r²SCAN prefactors moved by 0.08 of a decade (root mean square; 20%), but the harmonic approximation itself wasn't tested. Converged again in cells eight times as large, in r²SCAN at the lower cutoff, 61 barriers moved by 0.10 eV (root mean square; 12% of their mean), and most where the defect rearranges the film widely. Nine more had saddles whose filled level lay over r²SCAN's conduction edge or within 0.3 eV of it, and at least four of those ionised. Even with their electrons kept at the defect, the nine fell by 25% on average (17% in HSE06 at those structures), and two by over 75%. At the same structures, 31 r²SCAN barriers differed in VASP by 0.05 eV (root mean square; 6%). Against the RPA at the same structures, 36 barriers of defects with H were on average 12% lower in r²SCAN, and 7 to 8% in HSE06 and DD-PBE0, while HISS's scattered by 12%. For 24 of bare vacancies, the root mean square difference was 5% in HSE06 and DD-PBE0, 10% in r²SCAN and 14% in HISS. ", "lab_check": "We found no measured barrier or rate that is known to be this defect's, so these values are unchecked. Models of films' anneals and transistors' drift that were built on like calculations have missed their tests against measurements.", "cell": {"atoms": "In48 Ga24 O108", "side_Å": 13.15, "film's_density_g/cm³": 6.44}, "site": "cell 2, site 110 (In2Ga), an O that was chosen at random, apart from its cell's others", "charges": [{"charge": "+2", "start": {"vacant_O_site_in_the_perfect_film": {"its_metals_(and_how_many_O_each_has)": "Ga at 1.81 Å (4 O), In at 2.10 Å (6 O), In at 2.20 Å (6 O)", "Bader_charge_e": -1.31, "electron's_potential_energy_over_the_mean_at_O_eV": 0.4}}, "search": "13 relaxations at neighbouring places, 21 NEBs and 22 saddles", "hops": [{"hop": "the vacancy moves", "saddles_on_the_way": 1, "film's_change": {"furthest_move": "O by 2.21 Å", "move_over_0.5_Å": "2 O, 1 Ga and 1 In", "bonds_broken": "1 In–O and 1 Ga–O", "bonds_made": "1 In–O and 1 Ga–O"}, "saddle": {"its_unstable_mode_moves_most": "O", "moving_O's_metals": "In at 2.03 Å (5 O), In at 2.06 Å (6 O)", "atoms_within_3.5_Å_of_the_moving_O_xyz": "O 0.00 0.00 0.00; In 1.45 -0.85 -1.15; In -0.30 -0.64 1.94; Ga 0.87 2.42 -0.66; O 2.06 1.25 -1.49; O 0.18 -0.36 -2.84; O -2.72 0.87 -0.63; In -1.82 -0.17 -2.30; O -1.78 -2.08 1.28; O -0.05 2.98 0.81; O 1.55 -1.79 2.07; O -2.14 0.62 2.27; O 0.27 1.32 2.97; O -2.48 -1.89 -1.29; Ga -1.20 2.28 2.19; In -3.29 -0.75 0.56; O 3.32 -1.09 -0.19", "imaginary_wavenumber_cm⁻¹": 84}, "end": {"metals_about_the_emptied_site": "InGa2"}, "end_over_the_start_eV": {"r²SCAN": 0.61, "HSE06": 0.63, "DD-PBE0": 0.64, "HISS": 0.67, "HSE06, relaxed": 0.62}, "barrier_eV": {"r²SCAN": 0.78, "HSE06": 0.83, "DD-PBE0": 0.83, "HISS": 0.88, "HSE06, relaxed": 0.82}, "barrier's_range_across_methods": {"eV": 0.11, "percent_of_their_mean": 13}, "zero-point_change_eV": -0.02, "rates": {"100 °C": {"prefactor_THz": 9.0, "log10_of_the_rate_per_second": {"r²SCAN": 2.5, "HSE06": 1.8, "DD-PBE0": 1.7, "HISS": 1.0, "HSE06, relaxed": 1.9}, "range_in_decades": 1.5}, "250 °C": {"prefactor_THz": 8.8, "log10_of_the_rate_per_second": {"r²SCAN": 5.5, "HSE06": 5.0, "DD-PBE0": 4.9, "HISS": 4.4, "HSE06, relaxed": 5.0}, "range_in_decades": 1.0}, "400 °C": {"prefactor_THz": 8.7, "log10_of_the_rate_per_second": {"r²SCAN": 7.1, "HSE06": 6.8, "DD-PBE0": 6.7, "HISS": 6.3, "HSE06, relaxed": 6.8}, "range_in_decades": 0.8}}}, {"hop": "the vacancy moves", "saddles_on_the_way": 2, "film's_change": {"furthest_move": "O by 3.47 Å", "move_over_0.5_Å": "3 O and 1 Ga", "bonds_broken": "4 In–O", "bonds_made": "2 In–O and 1 Ga–O"}, "saddle": {"its_unstable_mode_moves_most": "O", "moving_O's_metals": "Ga at 1.86 Å (5 O), In at 2.12 Å (6 O), In at 2.51 Å (6 O)", "atoms_within_3.5_Å_of_the_moving_O_xyz": "O 0.00 0.00 0.00; Ga 1.27 1.20 0.64; In -1.53 -1.03 -1.05; In 1.68 -1.86 -0.09; O 2.45 0.13 -0.69; O 0.55 -1.74 -1.93; O -2.72 -0.16 0.57; O 0.14 2.02 2.02; In 1.46 0.05 -2.57; O 2.58 0.53 1.87; O 0.52 -2.98 1.26", "imaginary_wavenumber_cm⁻¹": 145}, "end": {"metals_about_the_emptied_site": "In3Ga"}, "end_over_the_start_eV": {"r²SCAN": 1.58, "HSE06": 1.59, "DD-PBE0": 1.6, "HISS": 1.73, "HSE06, relaxed": 1.57}, "barrier_eV": {"r²SCAN": 2.2, "HSE06": 2.33, "DD-PBE0": 2.35, "HISS": 2.66, "HSE06, relaxed": 2.32}, "barrier's_range_across_methods": {"eV": 0.46, "percent_of_their_mean": 20}, "zero-point_change_eV": -0.06, "rates": {"100 °C": {"prefactor_THz": 52.0, "log10_of_the_rate_per_second": {"r²SCAN": -16.0, "HSE06": -17.7, "DD-PBE0": -18.0, "HISS": -22.2, "HSE06, relaxed": -17.6}, "range_in_decades": 6.2}, "250 °C": {"prefactor_THz": 41.0, "log10_of_the_rate_per_second": {"r²SCAN": -7.6, "HSE06": -8.8, "DD-PBE0": -9.0, "HISS": -12.0, "HSE06, relaxed": -8.7}, "range_in_decades": 4.5}, "400 °C": {"prefactor_THz": 37.0, "log10_of_the_rate_per_second": {"r²SCAN": -2.9, "HSE06": -3.8, "DD-PBE0": -4.0, "HISS": -6.4, "HSE06, relaxed": -3.8}, "range_in_decades": 3.5}}}, {"hop": "the vacancy moves", "saddles_on_the_way": 1, "film's_change": {"furthest_move": "O by 3.59 Å", "move_over_0.5_Å": "5 O, 1 Ga and 2 In", "bonds_broken": "6 In–O and 1 Ga–O", "bonds_made": "5 In–O and 1 Ga–O"}, "saddle": {"its_unstable_mode_moves_most": "O", "moving_O's_metals": "In at 1.98 Å (4 O), In at 2.12 Å (6 O)", "atoms_within_3.5_Å_of_the_moving_O_xyz": "O 0.00 0.00 0.00; In -0.71 -1.43 -1.17; In 1.86 0.93 -0.43; O 1.80 0.61 1.70; O 0.46 1.90 -1.77; Ga -0.95 2.51 -0.73; In 0.21 1.57 2.61; O -0.24 -2.10 2.20; O -1.82 -2.49 0.20; O -1.92 -0.36 -2.46; O -1.71 0.72 2.76; In -2.39 -1.26 1.97; In 2.01 -1.36 2.31; O -2.16 2.50 0.65", "imaginary_wavenumber_cm⁻¹": 113}, "end": {"metals_about_the_emptied_site": "In4"}, "end_over_the_start_eV": {"r²SCAN": -0.21, "HSE06": -0.11, "DD-PBE0": -0.09, "HISS": 0.05, "HSE06, relaxed": -0.17}, "barrier_eV": {"r²SCAN": 2.54, "HSE06": 2.64, "DD-PBE0": 2.66, "HISS": 2.89, "HSE06, relaxed": 2.63}, "barrier's_range_across_methods": {"eV": 0.35, "percent_of_their_mean": 13}, "zero-point_change_eV": -0.03, "rates": {"100 °C": {"prefactor_THz": 81.0, "log10_of_the_rate_per_second": {"r²SCAN": -20.4, "HSE06": -21.8, "DD-PBE0": -22.0, "HISS": -25.1, "HSE06, relaxed": -21.6}, "range_in_decades": 4.7}, "250 °C": {"prefactor_THz": 73.0, "log10_of_the_rate_per_second": {"r²SCAN": -10.6, "HSE06": -11.6, "DD-PBE0": -11.7, "HISS": -14.0, "HSE06, relaxed": -11.5}, "range_in_decades": 3.3}, "400 °C": {"prefactor_THz": 70.0, "log10_of_the_rate_per_second": {"r²SCAN": -5.2, "HSE06": -5.9, "DD-PBE0": -6.0, "HISS": -7.8, "HSE06, relaxed": -5.9}, "range_in_decades": 2.6}}}]}, {"charge": "0", "start": {"vacant_O_site_in_the_perfect_film": {"its_metals_(and_how_many_O_each_has)": "Ga at 1.81 Å (4 O), In at 2.10 Å (6 O), In at 2.20 Å (6 O)", "Bader_charge_e": -1.31, "electron's_potential_energy_over_the_mean_at_O_eV": 0.4}, "trapped_electrons": {"of_the_highest_filled_level": "Ga with 3 O has 24% (and gains 0.73 e), In with 5 O has 14% (and gains 0.36 e)", "closest_of_those_metals": "Ga–In at 3.08 Å, against 3.59 in the perfect film"}}, "search": "14 relaxations at neighbouring places, 18 NEBs and 18 saddles", "ionising": "It can give electrons to the conduction band. In r²SCAN the lowest such way found has its top 0.16 eV over the start. That is only an upper bound, and has no rate, since the band lies well over its true edge at this k-point.", "hops": "None with a converged saddle and its electrons trapped all the way was found within about 3.5 eV, which doesn't show that there is none."}], "note_on_the_runs": "A run of rough relaxations has up to four, with the time of all and the steps of the longest.", "run_times": ["rough r²SCAN relaxations of a search, in our DFT code, 8 runs (179 atoms): 105 to 1,713 s each on 4 vCPUs (AMD EPYC, Intel Xeon).", "rough r²SCAN bands, with their saddles and descents, in our DFT code, 39 runs (179 atoms): 115 to 4,182 s each on 8 vCPUs (AMD EPYC, Intel Xeon).", "r²SCAN saddle search and single point, in our DFT code, 4 runs (179 atoms): 311 to 859 s each on 8 vCPUs (AMD EPYC, Intel Xeon).", "single points in HSE06, DD-PBE0, HISS, with the search for lower states, in our DFT code, 6 runs (179 atoms): 40 to 65 s each on one H100.", "HSE06 saddle search and single point, in our DFT code, 3 runs (179 atoms): 31 to 32 s each on one H100.", "r²SCAN relaxation and single point, in our DFT code, 3 runs (179 atoms): 225 to 317 s each on 8 vCPUs (Intel Xeon).", "HSE06 relaxation and single point, in our DFT code, 3 runs (179 atoms): 31 to 35 s each on one H100.", "the whole cell's rough r²SCAN force constants, by finite differences, in our DFT code, 3 runs (179 atoms): 214 to 242 s each on one H100.", "the whole cell's rough r²SCAN force constants, by finite differences, in our DFT code (179 atoms): 51,528 s on 4 vCPUs (Intel Xeon)."]}